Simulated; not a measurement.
{"material": "R32 Ni₃Se₂(01-12) on Pnma GeS(001)", "family": "metals on semiconductors and insulators", "design": {"substrate": "GeS", "film": "Ni3Se2", "fit": 1}, "method": "One abrupt interface between two stoichiometric slabs in vacuum, at 0 K, with the film strained to the substrate. Indices are on the axes of each space group's standard setting. Each crystal was relaxed beforehand in r²SCAN+rVV10 in VASP. The learned potential PET-MAD ranked its faces and endings, and with D3 chose the arrangement, and but for magnetic metals and some other magnets set the film's thinning and inner displacements and each slab's far face, which DFT holds as they are. r²SCAN+rVV10 in our DFT code (PAW, 480 eV, dipole correction) relaxed up to 6 Å on each side of the interface, and the same atoms of each slab alone, for up to three pairs of endings. The values are those of the pair with the highest work of separation less the cost of its two cuts, which is the potential's less what the bare slabs gain in DFT. Band edges are those of the unstrained bulk crystals in HSE06, plus any spin–orbit shift from r²SCAN in VASP, lined up by the atoms' potentials in each slab's middle, and followed to the interface along any field there.", "check_against_measurements": {"summary": "The barriers were compared with published measurements on 249 pairs, whatever face was measured and with a pair's two barriers related by its measured gap, and were 0.45 eV off for electrons and 0.53 for holes (root mean square), with the largest misses on wide gaps. Their differences between two substrates under one metal beat predicting none, though for electrons only narrowly without the gaps of over 5 eV, but those between two metals on one substrate didn't: they were 0.44 eV off against 0.38, though 70% of those measured at 0.2 eV or more had the right sign. The works were compared with those of 62 pairs, mostly from liquid drops on ceramics or glass and then raised by 28% (the median by which the solid metals' calculated surface energies exceed their liquids' measured surface tensions), and were 0.76 J/m² too high on average, most of all on nitrides, SiC and diamond, and their differences were worse than predicting none (1.04 against 0.54 J/m²). The dipole is unchecked. Where two metals' barriers were calculated to differ by 0.65 eV or more, the measured difference was typically a third of that, so a ranking of metals is the calculation's, and may not hold in real contacts. The 25 electron barriers that were calculated at 0.6 eV or less, with 1.5 eV or more for holes, were 0.5 eV too low on average. About a fifth of the library was added after this comparison: most of its magnets, ordered alloys and semimetals, every crystal of over 24 atoms, and those with Pr, Nd or a noble gas. Eleven electron barriers with those metals, seven of them Cr's, were then 0.77 eV off, or 0.43 without Cr on BN, which was 2.2 eV too low. Three more were stopped unfinished.", "properties": {"electron barrier": {"bar": "missed, with an error in a change of substrate of 0.63 eV, against a bar of 0.40 and 1.31 for predicting no change", "least_change_taken_as_resolved": "0.65 eV"}, "hole barrier": {"bar": "missed, with an error in a change of substrate of 0.80 eV, against a bar of 0.40 and 1.71 for predicting no change", "least_change_taken_as_resolved": "0.8 eV"}}, "failed": {"a barrier's change between two metals on one substrate": "an error of 0.44 eV, against a bar of 0.40 and 0.38 for predicting no change", "work of separation": "an error in a change of 1.04 J/m², against a bar of 0.45 and 0.54 for predicting no change"}}, "known_limit": "Against measurements of liquid metals on crystals with a gap, this method's works of separation did worse than predicting no change. They are those of ideal, clean faces, and can be many times the measured ones, above all on diamond, SiC and nitrides.", "warnings": ["Nothing tests how far the two crystals would react in time, or whether this interface could be grown. Other faces, endings or oxygen contents can give very different values."], "caution": "Some of these results are doubtful; see the notes after them.", "substrate": {"formula": "GeS", "space_group": "Pnma", "lattice_lengths_A": [10.519, 3.602, 4.409], "face": "(001)", "cells_in_the_ending": 1, "outer_planes_before_relaxing": "Ge, S₂ at 1.6 Å, Ge at 2.2 Å", "on_the_relaxed_bare_face": "each element's outermost atom lies at a depth of 0.0 Å for Ge and 1.2 Å for S", "hse06_gap_eV": 1.69, "r2scan_rvv10_gap_without_spin_orbit_coupling_eV": 1.3, "spin_orbit_coupling_included": true, "bare_ionisation_energy_eV": 5.13, "bare_electron_affinity_eV": 3.44}, "film": {"formula": "Ni3Se2", "space_group": "R32", "lattice_lengths_A": [5.96, 5.96, 7.173], "face": "(01-12)", "cells_in_the_ending": 1, "outer_planes_before_relaxing": "Se, Ni at 0.8 Å, Ni at 1.5 Å, Ni at 2.3 Å (the cut goes through a plane of Se₂, and leaves it partly filled, with Se)", "on_the_relaxed_bare_face": "each element's outermost atom lies at a depth of 0.0 Å for Se and 0.8 Å for Ni", "note": "The lattice lengths are the unstrained crystal's, and the bare levels the strained film's.", "bare_work_function_eV": 4.91}, "fit": "3 cells of Ni₃Se₂(01-12) on 2 of GeS(001), with [2-201] along [010], in 75.8 Å² and 140 atoms; the film is strained by +2.3% and −1.1% in the plane and −0.5% along its normal", "values": {"electron_barrier_eV": 1.5, "hole_barrier_eV": 0.18, "work_of_separation_J_per_m2": 0.52, "shortest_distance_across_A": 2.28, "interface_dipole_eV": -0.04}, "standard_errors": {"electron_barrier_eV": 0.2, "hole_barrier_eV": 0.2, "interface_dipole_eV": 0.2}, "definitions": {"electron_barrier_eV": "The substrate's conduction edge less the Fermi level.", "hole_barrier_eV": "The Fermi level less the substrate's valence edge.", "work_of_separation_J_per_m2": "The energy to part the interface into two relaxed slabs, with the film still strained.", "shortest_distance_across_A": "The shortest distance between an atom of the substrate and one of the film.", "interface_dipole_eV": "How far joining raises the film's levels against the substrate's, from where a common vacuum level puts them.", "standard_errors": "Rough allowances for tied endings, a field in a slab, charge in r²SCAN's bands or a semimetal's gap on the k-mesh. They aren't statistical, and leave out the method's own error."}, "search": ["the learned potential PET-MAD, with D3's dispersion, relaxed 32 placings, and has a work of separation of 0.55 J/m² for this one", "GeS ends, before relaxing and in one cell of its face, in Ge, S₂ at 1.6 Å, Ge at 2.2 Å", "Ni₃Se₂ ends, before relaxing and in one cell of its face, in Se, Ni at 0.8 Å, Ni at 1.5 Å, Ni at 2.3 Å (the cut goes through a plane of Se₂, and leaves it partly filled, with Se)", "Ni₃Se₂ is chiral, and the search may have laid it in either hand"], "other_endings": [], "bonding": "shortest distance across 2.28 Å (Ni–Ge, the film's atom first); contacts within 1.17 times their covalent radii and 0.7 Å of both atoms' shortest: Ni–Ge 4.0 per nm² at 2.28–2.33 Å", "structure": {"cell_A": [[7.204, 0.0, 0.0], [0.0, 10.519, 0.0], [0.0, 0.0, 50.4]], "symbols": "Ge S S Ge Ge S S Ge Ge S S Ge Ge S S Ge Ge S S Ge Ge S S Ge Ge S S Ge Ge S S Ge Ge S S Ge Ge S S Ge Ge S S Ge Ge S S Ge Ge S S Ge Ge S S Ge Ge S S Ge Ge S S Ge Ge S S Ge Ge S S Ge Ge S S Ge Ge S S Ge Se Ni Ni Ni Se Se Ni Ni Ni Se Se Ni Ni Ni Se Se Ni Ni Ni Se Se Ni Ni Ni Se Se Ni Ni Ni Se Se Ni Ni Ni Se Se Ni Ni Ni Se Se Ni Ni Ni Se Se Ni Ni Ni Se Se Ni Ni Ni Se Se Ni Ni Ni Se", "substrate_atoms": 80, "positions_from_the_learned_potential_A": [[2.71, 0.47, 7.46], [0.91, 1.48, 8.73], [2.7, 8.92, 8.74], [0.9, 3.92, 9.22], [0.9, 9.25, 10.34], [2.7, 3.63, 10.79], [0.9, 6.89, 10.92], [2.71, 1.26, 11.52], [2.7, 6.58, 12.51], [0.91, 1.61, 13.11], [2.7, 8.92, 13.22], [0.9, 3.96, 13.77], [0.9, 9.22, 14.81], [2.7, 3.66, 15.36], [0.9, 6.85, 15.42], [2.7, 1.3, 15.97], [2.7, 6.56, 17.02], [0.9, 1.59, 17.57], [2.7, 8.92, 17.63], [0.9, 3.96, 18.18], [0.9, 9.22, 19.22], [2.7, 3.66, 19.77], [0.9, 6.85, 19.83], [2.7, 1.3, 20.38], [2.7, 6.56, 21.43], [0.9, 1.59, 21.98], [2.7, 8.92, 22.04], [0.9, 3.96, 22.59], [0.9, 9.22, 23.63], [2.7, 3.67, 24.15], [0.9, 6.87, 24.31], [2.7, 1.3, 24.84], [2.69, 6.55, 25.92], [0.96, 1.6, 26.45], [2.76, 8.93, 26.52], [0.84, 3.98, 27.09], [0.94, 9.1, 28.12], [2.7, 3.82, 28.76], [0.85, 6.77, 28.37], [2.49, 5.94, 29.72], [6.31, 0.47, 7.46], [4.51, 1.48, 8.73], [6.31, 8.92, 8.74], [4.5, 3.92, 9.22], [4.5, 9.25, 10.34], [6.3, 3.63, 10.79], [4.5, 6.89, 10.92], [6.31, 1.26, 11.52], [6.31, 6.58, 12.51], [4.51, 1.61, 13.11], [6.3, 8.92, 13.22], [4.5, 3.96, 13.77], [4.5, 9.22, 14.81], [6.3, 3.66, 15.36], [4.5, 6.85, 15.42], [6.3, 1.3, 15.97], [6.3, 6.56, 17.02], [4.5, 1.59, 17.57], [6.3, 8.92, 17.63], [4.5, 3.96, 18.18], [4.5, 9.22, 19.22], [6.3, 3.66, 19.77], [4.5, 6.85, 19.83], [6.3, 1.3, 20.38], [6.3, 6.56, 21.43], [4.5, 1.59, 21.98], [6.3, 8.92, 22.04], [4.5, 3.96, 22.59], [4.5, 9.22, 23.63], [6.3, 3.65, 24.18], [4.5, 6.88, 24.2], [6.3, 1.3, 24.93], [6.26, 6.54, 25.86], [4.43, 1.66, 26.45], [6.27, 8.88, 26.56], [4.57, 4.04, 27.11], [4.48, 9.31, 28.13], [6.3, 3.49, 28.51], [4.53, 7.01, 29.2], [5.2, 8.02, 31.29], [0.84, 1.19, 42.94], [2.37, 2.71, 42.13], [1.66, 4.88, 41.27], [1.58, 0.78, 40.72], [5.82, 3.12, 40.04], [2.13, 2.99, 39.9], [0.39, 4.41, 39.22], [4.0, 3.06, 38.51], [6.39, 2.65, 37.78], [1.02, 1.35, 37.09], [6.97, 4.81, 36.99], [2.8, 2.69, 36.3], [1.62, 4.86, 35.56], [1.64, 0.92, 34.89], [5.86, 3.13, 34.17], [2.15, 3.06, 34.05], [0.46, 4.48, 33.36], [1.65, 10.13, 32.87], [6.26, 2.91, 31.95], [7.0, 4.95, 31.22], [3.24, 4.7, 42.94], [4.77, 6.21, 42.13], [4.06, 8.39, 41.27], [3.98, 4.29, 40.72], [1.01, 6.62, 40.04], [4.53, 6.5, 39.9], [2.79, 7.92, 39.22], [6.4, 6.57, 38.51], [1.59, 6.15, 37.78], [3.42, 4.86, 37.09], [2.17, 8.31, 36.99], [5.2, 6.18, 36.3], [4.03, 8.34, 35.55], [4.01, 4.39, 34.84], [1.09, 6.65, 34.1], [4.58, 6.54, 34.07], [2.95, 7.93, 33.25], [3.98, 2.96, 32.79], [1.57, 6.37, 31.79], [2.01, 8.68, 31.22], [5.64, 8.2, 42.94], [7.18, 9.72, 42.13], [6.46, 1.38, 41.27], [6.38, 7.8, 40.72], [3.41, 10.13, 40.04], [6.93, 10.0, 39.9], [5.19, 0.91, 39.22], [1.59, 10.07, 38.51], [3.99, 9.66, 37.78], [5.82, 8.36, 37.09], [4.57, 1.3, 36.99], [0.4, 9.69, 36.29], [6.42, 1.33, 35.56], [6.42, 7.91, 34.82], [3.5, 10.15, 34.19], [6.98, 10.08, 34.07], [5.29, 0.91, 33.33], [6.36, 6.6, 32.64], [3.94, 9.84, 31.86], [4.6, 1.47, 31.15]], "relaxed_positions_A": [[2.71, 0.47, 7.46], [0.91, 1.48, 8.73], [2.7, 8.92, 8.74], [0.9, 3.92, 9.22], [0.9, 9.25, 10.34], [2.7, 3.63, 10.79], [0.9, 6.89, 10.92], [2.71, 1.26, 11.52], [2.7, 6.58, 12.51], [0.91, 1.61, 13.11], [2.7, 8.92, 13.22], [0.9, 3.96, 13.77], [0.9, 9.22, 14.81], [2.7, 3.66, 15.36], [0.9, 6.85, 15.42], [2.7, 1.3, 15.97], [2.7, 6.56, 17.02], [0.9, 1.59, 17.57], [2.7, 8.92, 17.63], [0.9, 3.96, 18.18], [0.9, 9.22, 19.22], [2.7, 3.66, 19.77], [0.9, 6.85, 19.83], [2.7, 1.3, 20.38], [2.7, 6.56, 21.43], [0.9, 1.59, 21.98], [2.7, 8.92, 22.04], [0.9, 3.96, 22.59], [0.9, 9.22, 23.63], [2.7, 3.66, 24.17], [0.9, 6.86, 24.33], [2.69, 1.31, 24.83], [2.71, 6.55, 25.92], [0.95, 1.61, 26.45], [2.75, 8.95, 26.49], [0.81, 3.97, 27.12], [0.92, 9.1, 28.1], [2.69, 3.81, 28.8], [0.84, 6.76, 28.36], [2.48, 5.95, 29.7], [6.31, 0.47, 7.46], [4.51, 1.48, 8.73], [6.31, 8.92, 8.74], [4.5, 3.92, 9.22], [4.5, 9.25, 10.34], [6.3, 3.63, 10.79], [4.5, 6.89, 10.92], [6.31, 1.26, 11.52], [6.31, 6.58, 12.51], [4.51, 1.61, 13.11], [6.3, 8.92, 13.22], [4.5, 3.96, 13.77], [4.5, 9.22, 14.81], [6.3, 3.66, 15.36], [4.5, 6.85, 15.42], [6.3, 1.3, 15.97], [6.3, 6.56, 17.02], [4.5, 1.59, 17.57], [6.3, 8.92, 17.63], [4.5, 3.96, 18.18], [4.5, 9.22, 19.22], [6.3, 3.66, 19.77], [4.5, 6.85, 19.83], [6.3, 1.3, 20.38], [6.3, 6.56, 21.43], [4.5, 1.59, 21.98], [6.3, 8.92, 22.04], [4.5, 3.96, 22.59], [4.5, 9.22, 23.63], [6.3, 3.66, 24.2], [4.49, 6.87, 24.24], [6.3, 1.32, 24.92], [6.27, 6.51, 25.86], [4.44, 1.65, 26.45], [6.26, 8.89, 26.54], [4.57, 3.99, 27.16], [4.48, 9.32, 28.09], [6.29, 3.44, 28.58], [4.52, 6.97, 29.18], [5.18, 8.01, 31.26], [0.86, 1.19, 42.9], [2.4, 2.7, 42.09], [1.69, 4.88, 41.23], [1.6, 0.78, 40.68], [5.84, 3.11, 39.99], [2.15, 2.98, 39.85], [0.42, 4.41, 39.18], [4.02, 3.05, 38.46], [6.42, 2.64, 37.74], [1.05, 1.35, 37.04], [7.0, 4.8, 36.95], [2.83, 2.69, 36.25], [1.65, 4.84, 35.51], [1.66, 0.92, 34.85], [5.9, 3.14, 34.13], [2.17, 3.06, 34.0], [0.48, 4.49, 33.29], [1.64, 10.14, 32.84], [6.26, 2.93, 31.85], [6.96, 5.02, 31.18], [3.26, 4.69, 42.9], [4.8, 6.21, 42.09], [4.09, 8.39, 41.23], [4.0, 4.28, 40.68], [1.04, 6.62, 39.99], [4.56, 6.49, 39.85], [2.82, 7.91, 39.18], [6.42, 6.56, 38.46], [1.61, 6.15, 37.74], [3.45, 4.85, 37.04], [2.19, 8.31, 36.95], [5.23, 6.19, 36.26], [4.05, 8.34, 35.51], [4.04, 4.39, 34.81], [1.09, 6.66, 34.1], [4.57, 6.53, 34.04], [2.93, 7.96, 33.24], [4.01, 3.02, 32.73], [1.53, 6.42, 31.77], [2.0, 8.69, 31.2], [5.66, 8.2, 42.9], [7.2, 9.71, 42.09], [6.49, 1.37, 41.23], [6.41, 7.79, 40.68], [3.44, 10.12, 39.99], [6.96, 10.0, 39.85], [5.22, 0.9, 39.18], [1.62, 10.07, 38.46], [4.01, 9.66, 37.74], [5.85, 8.36, 37.04], [4.59, 1.3, 36.95], [0.42, 9.69, 36.25], [6.44, 1.34, 35.51], [6.43, 7.92, 34.79], [3.52, 10.17, 34.15], [6.97, 10.08, 34.03], [5.28, 0.95, 33.28], [6.37, 6.64, 32.64], [3.92, 9.85, 31.82], [4.56, 1.5, 31.13]], "largest_force_eV_per_A": 0.027}, "notes_on_the_results": {"warnings": ["The Fermi level has reached r²SCAN's own valence band, whose carriers hold it back, so the barriers are less sure. The edges are read just behind the relaxed atoms.", "The joined cell has rearranged, moving an atom of Ge in GeS by 2.1 Å, and another search could end elsewhere.", "The crystals have begun to react or mix, and the values include that. These atoms have lost at least half of their shortest bonds to their own crystal, and are bonded to the other: 1 Ge of GeS (from S to Ni)."]}, "run_times": ["structure search with the learned potential PET-MAD and D3 (140 atoms): 412 s on 16 vCPUs (AMD EPYC).", "r²SCAN+rVV10 potentials and edges of a bulk crystal in our DFT code (8 atoms): 6 s on 16 vCPUs (Intel Xeon).", "HSE06 band edges of a bulk crystal in our DFT code (8 atoms): 6 s on 16 vCPUs (AMD EPYC).", "r²SCAN+rVV10 relaxation of a slab in our DFT code, 3 runs (60 to 140 atoms): 73 to 462 s each on 16 vCPUs (Intel Xeon).", "r²SCAN+rVV10 single point of a slab in our DFT code (140 atoms): 317 s on 60 vCPUs (Intel Xeon).", "r²SCAN+rVV10 single point of a slab in our DFT code, 2 runs (60 to 80 atoms): 163 to 198 s each on 16 vCPUs (Intel Xeon)."]}